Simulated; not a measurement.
{"title": "Diffusion of C through Ag, as an interstitial", "series": ["C in elemental metals, between the sites", "Light impurities in Ag, between the sites"], "method": "Plane-wave PAW DFT in VASP 6.6.1, in a neutral periodic cell of the ideal crystal, of fixed size, with no spin–orbit coupling. The supercells have no spin, though PBEsol tested the guest's main structures for a moment. The learned potentials PET-MAD-S 1.6 and PET-OMat-S 1.0 proposed structures and shaped the optimiser's steps, and give none of the values. r²SCAN relaxed them with quicker settings: a coarse 2×2×2 k-mesh, a smearing of 0.2 eV, a cutoff of 400 eV, and softer PAW datasets, some with fewer semicore shells. Those also gave the guest's force constants, by central differences with the host held still. Its final energies are single points at 500 eV, with the recommended or harder datasets, on a 5×5×5 mesh in the coarse mesh's density (Harris's energy), extrapolated from a smearing of 0.1 eV to none. For those each structure was given any symmetry that it had within 0.1 Å, and stretched to those datasets' lattice, which was relaxed at 800 eV. r²SCAN+rVV10, PBEsol and RPBE gave single points at those structures on the coarse mesh, stretched to each one's own lattice (for r²SCAN+rVV10 only to first order, by the pressure), and take r²SCAN's correction for the mesh and its force constants. Each relaxed its own gases and elements.", "search": "Between them the potentials found 4 forms and tried 22 paths. r²SCAN's runs on those that could matter numbered 5 for single points, 1 for relaxations and 2 for searches for saddles. Each new saddle that converged was followed down to its ends. Twenty random cases were searched again, harder and from another seed but with the same potentials. They gave no path that was over 0.02 eV (1%) lower. The guest may push out a host atom that stays near, but the crystal has no other defect. In a real film, grain boundaries are often much faster than the lattice.", "definitions": "A migration barrier is the highest saddle of the lowest path found on which the guest can travel without end in those directions, over its lowest form. Directions are on the conventional cell's three axes. The diffusivity is a lone interstitial's, from harmonic transition-state theory for each hop found, summed over the crystal's network of them. It counts only the guest's own vibrations, and leaves out the host's, tunnelling, recrossing, expansion, melting and changes of phase. The theory fails where a barrier is under a few kT, and an error of 0.1 eV is 0.75 decades at 400 °C. The activation energy and D₀ are those of the tangent to ln D against 1/kT. The permeability is the interstitials' steady flux times a film's thickness, with 1 bar of each named gas on one side and no guest on the other. It assumes a dilute solution, surfaces in equilibrium with the gases, and that no compound of the guest forms, so under a reactive gas it's only a coefficient, to be scaled down to the guest's real activity. A relaxation volume is the defect's swelling of the crystal at a fixed shape: the rise in the cell's pressure times its volume, over the bulk modulus for an even scaling of the perfect crystal. A free crystal's can differ much where the crystal is anisotropic or its atoms shift under pressure, and a small one even in sign. The strain energy is roughly what the even swelling would release, and hasn't been taken off.", "known_errors": "The main method was set against measurements of B, C, N or O in metals, few of which are the metals of chips: 17 activation energies were off by 11% on average (0.16 eV, at worst 0.59, and 8 too high), and their changes between hosts by 43%, with the right sign in 26 of the 27 large ones; 14 diffusivities were off by 1.3 decades on average (at worst 2.8, and 2 too high). That missed our marks for the diffusivities. Any other quantity here is unchecked. In tests, a still finer mesh moved barriers by up to 0.04 eV (3%) in eight cases, harder datasets at 600 eV by up to 0.01 eV (1%) in six, and a self-consistent density by as much in five. The fine mesh's own correction can be 0.2 eV (about 10%), so the path that the coarse one chose may not be quite the lowest. The cell's size wasn't tested. Relaxation volumes come from the coarse mesh, and were up to 12% off for five interstitials, and probably about 20% for copper's vacancy, though one doubtful test gave 50%. A hop that seemed to lie well under the highest had only one single point, which can miss its top.", "host": {"name": "Ag", "structure": "face-centred cubic", "space_group": "Fm-3m (225)", "r²SCAN lattice constants, Å": [4.106, 4.106, 4.106], "r²SCAN bulk modulus, under a uniform stretch with no relaxation, GPa": 104, "supercell": "108 sites, about 12 Å or more from their images"}, "values": {"migration barrier in all three dimensions, eV": {"static": {"r²SCAN": 0.87, "r²SCAN+rVV10": 0.88, "PBEsol": 0.9, "RPBE": 0.82}, "with zero-point energies": {"r²SCAN": 0.85, "r²SCAN+rVV10": 0.86, "PBEsol": 0.88, "RPBE": 0.8}}, "agreement": "r²SCAN, r²SCAN+rVV10, PBEsol and RPBE put the lowest static barrier from 0.82 to 0.90 eV, a spread of 9% of r²SCAN's value.", "diffusivity": {"log₁₀ D, with D in m²/s": {"100 °C": {"r²SCAN": -17.0, "r²SCAN+rVV10": -17.2, "PBEsol": -17.4, "RPBE": -16.4}, "400 °C": {"r²SCAN": -11.8, "r²SCAN+rVV10": -11.9, "PBEsol": -12.0, "RPBE": -11.4}, "800 °C": {"r²SCAN": -9.4, "r²SCAN+rVV10": -9.4, "PBEsol": -9.5, "RPBE": -9.2}}, "activation energy at 400 °C, eV": {"r²SCAN": 0.87, "r²SCAN+rVV10": 0.88, "PBEsol": 0.9, "RPBE": 0.82}, "log₁₀ D₀ at 400 °C, with D₀ in m²/s": {"r²SCAN": -5.3, "r²SCAN+rVV10": -5.3, "PBEsol": -5.3, "RPBE": -5.3}}, "log₁₀ of the permeability, in atoms m⁻¹ s⁻¹": {"under CH₄ and H₂": {"100 °C": {"r²SCAN": -51.0, "r²SCAN+rVV10": -49.2, "PBEsol": -46.5, "RPBE": -50.5}, "400 °C": {"r²SCAN": -15.3, "r²SCAN+rVV10": -14.3, "PBEsol": -12.8, "RPBE": -15.0}, "800 °C": {"r²SCAN": 1.5, "r²SCAN+rVV10": 2.1, "PBEsol": 3.0, "RPBE": 1.6}}}}, "the lowest form, in r²SCAN": {"form": "The guest lies 2.05 Å from the nearest site, which is one of Ag.", "guest's nearest atoms' distances, Å": {"Ag": [2.18, 2.18, 2.18, 2.18, 2.18, 2.18]}, "guest's Bader charge, e": -0.69, "guest's Bader volume, Å³": 9.2, "quanta of the guest's vibrations, meV": [52, 52, 52], "relaxation volume, Å³": 7.1, "strain energy of the fixed cell, eV": 0.01, "atoms around the guest (x y z from it, Å)": "Ag 0.00 0.00 -2.18; Ag 0.00 0.00 2.18; Ag -2.18 0.00 0.00; Ag 2.18 0.00 0.00; Ag 0.00 -2.18 0.00; Ag 0.00 2.18 0.00; Ag -2.07 -2.07 -2.07; Ag -2.07 2.07 -2.07"}, "the highest saddle for travel in all three dimensions, in r²SCAN": {"on a hop in which": "the guest moves 2.9 Å", "form": "The guest lies 1.48 Å from the nearest site, which is one of Ag.", "guest's nearest atoms' distances, Å": {"Ag": [2.01, 2.01, 2.25, 2.25]}, "guest's Bader charge, e": -0.63, "guest's Bader volume, Å³": 10.3, "quanta of the guest's vibrations across the path, meV": [26, 86], "relaxation volume, Å³": 9.2, "strain energy of the fixed cell, eV": 0.01, "atoms around the guest (x y z from it, Å)": "Ag 1.40 -0.33 -1.40; Ag -1.40 -0.33 1.40; Ag -1.03 1.72 -1.03; Ag 1.03 1.72 1.03; Ag -1.00 -2.22 -1.00; Ag 1.00 -2.22 1.00; Ag -3.14 -0.28 -1.02; Ag -1.02 -0.28 -3.14; Ag 1.02 -0.28 3.14; Ag 3.14 -0.28 1.02"}, "path": {"about": "These hops can be repeated without end, with any steps between forms that differ by under 0.35 Å, which are taken to have no barrier and aren't listed. Energies here are r²SCAN's with the quicker settings, which can be 0.1 eV or more off, over form A, which is the lowest. A form with no energy wasn't fully relaxed in DFT, and its shape may be a learned potential's.", "forms": {"A": {"energy, eV": 0.0, "form": "The guest lies 2.05 Å from the nearest site, which is one of Ag.", "guest's nearest atoms' distances, Å": {"Ag": [2.18, 2.18, 2.18, 2.18, 2.18, 2.18]}}}, "hops": [{"from": "A", "to": "A", "in which": "the guest moves 2.9 Å", "top, eV": 0.8}]}, "run_times": ["a perfect crystal, relaxed in r²SCAN in VASP, 4 runs (1 to 2 atoms): 24 to 101 s each on 32 vCPUs (AMD EPYC).", "a perfect crystal, relaxed in PBEsol in VASP, 3 runs (1 to 2 atoms): 40 to 52 s each on 32 vCPUs (AMD EPYC).", "a perfect crystal, relaxed in RPBE in VASP, 3 runs (1 to 2 atoms): 35 to 54 s each on 32 vCPUs (AMD EPYC, Intel Xeon).", "a perfect crystal, relaxed in r²SCAN+rVV10 in VASP, 3 runs (1 to 2 atoms): 68 to 155 s each on 32 vCPUs (AMD EPYC, Intel Xeon).", "a reference gas, relaxed in r²SCAN in VASP, with its vibrations, 2 runs (2 to 5 atoms): 197 to 443 s each on 16 vCPUs (AMD EPYC).", "a reference gas, relaxed in PBEsol in VASP, with its vibrations, 2 runs (2 to 5 atoms): 195 to 223 s each on 16 vCPUs (AMD EPYC).", "a reference gas, relaxed in RPBE in VASP, with its vibrations, 2 runs (2 to 5 atoms): 90 to 269 s each on 16 vCPUs (AMD EPYC, Intel Xeon).", "a reference gas, relaxed in r²SCAN+rVV10 in VASP, with its vibrations, 2 runs (2 to 5 atoms): 550 to 2,214 s each on 16 vCPUs (AMD EPYC).", "single points in r²SCAN and r²SCAN+rVV10 in VASP, with Bader charges by critic2, and r²SCAN's levels on the fine mesh, 4 runs (108 to 109 atoms): 1,971 to 2,558 s each on 32 vCPUs (AMD EPYC, Intel Xeon).", "a PBEsol single point in VASP, on the coarse mesh, 4 runs (108 to 109 atoms): 570 to 694 s each on 16 vCPUs (AMD EPYC).", "a RPBE single point in VASP, on the coarse mesh, 4 runs (108 to 109 atoms): 886 to 940 s each on 16 vCPUs (AMD EPYC, Intel Xeon).", "a search for forms and paths with the learned potential PET-MAD-S 1.6, which only proposes structures (109 atoms): 187 s on 8 vCPUs (Intel Xeon).", "a search for forms and paths with the learned potential PET-OMat-S 1.0, which only proposes structures (109 atoms): 501 s on 8 vCPUs (AMD EPYC).", "the choice of the next runs, with any further paths from the learned potential PET-MAD-S 1.6, 4 runs: 2 to 3 s each on 4 vCPUs (AMD EPYC).", "a r²SCAN single point in VASP, to screen a proposed structure, 5 runs (109 atoms): 605 to 967 s each on 16 vCPUs (AMD EPYC, Intel Xeon).", "a r²SCAN relaxation in VASP, with the guest's force constants (109 atoms): 2,069 s on 32 vCPUs (AMD EPYC).", "a r²SCAN search for a saddle in VASP, with the guest's force constants and a descent to its ends, 2 runs (109 atoms): 3,089 to 3,671 s each on 32 vCPUs (AMD EPYC, Intel Xeon).", "PBEsol single points in VASP, with and without spin, 2 runs (109 atoms): 1,476 to 1,680 s each on 16 vCPUs (AMD EPYC, Intel Xeon)."]}